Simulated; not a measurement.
{"property": "nucleation of a metal on a surface: a small cluster, flat against heaped", "metal": "Pd", "atoms": 3, "substrate": "TiN(111), with a full layer of NH in the places of the next N", "series": ["Pd clusters on TiN(111), with a full layer of NH in the places of the next N, by the number of atoms", "Clusters of 3 atoms on TiN(111), with a full layer of NH in the places of the next N, by the metal", "Clusters of 3 Pd atoms, by the substrate"], "slab": "The slab was cut from the bulk crystal, with 7 atomic layers, of which 4 are Ti. The lowest 3 are held at the bulk's places. A held layer of O covers its back. Its cell has 120 atoms. The full, ordered layer is an idealised ending.", "method": "Plane-wave PAW DFT, with a dipole correction, a 3×3 k-mesh and 0.15 eV of Gaussian smearing, from which the energies are extrapolated to none. r²SCAN+rVV10 (cutoff 570 eV) chose the structures. RPBE (510 eV) and PBEsol (510 eV) relaxed those again wherever they give a value, with no wider search. All are on r²SCAN+rVV10's lattice. In the DFT code each final energy had a search for lower electronic states with collinear spins, which doesn't try every magnetic order. There is no spin–orbit, zero-point or thermal term, and no vibrations were calculated. The free atom is in each method's lowest state, which needn't be the real atom's.", "search": "The learned potentials PET-MAD-S v1.6.0 and PET-OMat-S v1.0.0 (with D3) and a third one relaxed 434 random, grown and altered starts, some of them as deep as the lone adatom, and any that split or came within 4.3 Å of its periodic image was dropped. r²SCAN+rVV10 at 450 eV on a 2×2 k-mesh shifted off Γ began to relax 25 of their low structures, and went on with 10, of which 4 had the full settings. A potential also chose some of the relaxations' steps, but every structure here ends on DFT's own forces (at most 0.06 eV/Å, or 0.08 in the other relaxed methods).", "definitions": "A cluster is heaped if an atom sits on top of others, or stands over 1.2 Å above one and clearly further from the slab, so an upright one counts. Any other is called flat, and can be tilted, puckered or even three-dimensional. Either may be a saddle. One under which a bond of the slab has parted counts apart, as reacted. Reactions, alloying and defects weren't searched for. But for their difference, the energies are of the lower of flat and heaped, and a positive binding is a gain.", "known_errors": "This method missed our own marks against measurements. In r²SCAN+rVV10, dimers' binding on metals had a median error of 47% (0.09 eV; always guessing the measured median gives 34%), too strong in 6 of 14, with the right sign in 10 of 11 changes over 0.1 eV. Lone atoms' binding, nearly all on metals, had a median error of 26% (0.53 eV; always guessing the measured median gives 15%), too strong in 21 of 26, with the right sign in 48 of 62 changes over 0.1 eV. Whether the flat cluster of six is the lower gave the observed wetting in 50 of 59 pairs, and wrongly said 'wets' in 9 and 'does not wet' in 0, while guessing that metals alone are wetted gets 50. No nitride, silica or passivated face was among these. A search of twice the effort from another seed, on 25 random pairs of this sort, ended over 0.1 eV lower for 8 of 129 structures and as much higher for 1 (by at most 1.2 eV, or 11% of that one's binding against free atoms). It found 6 forms that the first hadn't, and missed 3. With a denser mesh (and a metal one layer thicker) or a wider sheet, the binding per atom of 12 clusters of four against free atoms moved by at most 0.09 eV (2%). Heaped less flat moved by at most 0.11 eV (10% of its mean size), but for one case whose new search missed the lowest heap, by 2.0 eV.", "doubts": ["Bulk Pd is magnetic in r²SCAN+rVV10 and RPBE, which the real metal isn't.", "Some of these results are doubtful; see the notes after them."], "energies_eV": {"heaped less flat, for the whole cluster (positive if flat is lower)": {"r²SCAN+rVV10": -0.23, "RPBE": 0.08, "PBEsol": -0.43}, "binding per atom, against lone adatoms": {"r²SCAN+rVV10": 0.64, "RPBE": 0.81, "PBEsol": 0.6}, "binding of the last atom, against a lone adatom": {"r²SCAN+rVV10": 1.39, "RPBE": 1.71, "PBEsol": 1.2}, "energy per atom over the bulk metal": {"r²SCAN+rVV10": 2.3, "RPBE": 1.76, "PBEsol": 2.27}, "binding per atom, against free atoms": {"r²SCAN+rVV10": 2.14, "RPBE": 1.33, "PBEsol": 2.18}}, "agreement_on_the_sign": {"heaped less flat, for the whole cluster (positive if flat is lower)": "the methods disagree", "binding per atom, against lone adatoms": "all 3 methods agree"}, "structures_in_r²SCAN+rVV10": {"surface_cell_ang": [[10.35, 0.0], [-5.17, 8.96]], "flat": {"shape": "planar", "raised_atoms": 0, "distances_between_neighbours_ang": [2.52, 2.52, 2.52], "each_atom's_nearest_in_the_slab_ang": ["H 1.93", "H 1.93", "H 1.93"], "heights_over_the_clean_slab's_highest_atom_but_H_ang": [2.96, 2.96, 2.97], "largest_move_of_a_slab_atom_but_H_ang": 0.03, "bader_charge_e": -0.36, "atoms'_Hirshfeld_moments_muB": [0.4, 0.4, 0.4], "moment_of_the_cell_muB": 1.1, "work_function_eV": 4.06, "binding_within_the_cluster_lifted_off_and_frozen_eV": 4.19, "binding_of_that_frozen_cluster_to_the_slab_eV": 2.0, "distance_to_its_periodic_image_ang": 8.1, "atoms_from_its_middle_ang": ["Pd -0.84 -1.19 0.00", "Pd -0.61 1.32 0.00", "Pd 1.45 -0.13 0.00"], "nearest_slab_atoms_ang": ["H -0.81 -1.38 -1.92", "H 1.53 -0.06 -1.92", "H -0.79 1.31 -1.92", "N -0.89 1.43 -2.99", "N 1.69 -0.05 -2.99", "N -0.89 -1.54 -2.98", "H 1.63 2.82 -1.95", "H -3.36 -0.05 -1.94"]}, "heaped": {"shape": "planar", "raised_atoms": 2, "distances_between_neighbours_ang": [2.51, 2.54, 2.55], "each_atom's_nearest_in_the_slab_ang": ["H 2.14", "H 2.15", "H 2.11, H 2.19, N 2.30, H 2.31, N 2.38, Ti 2.61"], "heights_over_the_clean_slab's_highest_atom_but_H_ang": [3.08, 2.92, 1.67], "largest_move_of_a_slab_atom_but_H_ang": 0.14, "bader_charge_e": -0.29, "atoms'_Hirshfeld_moments_muB": [0.4, 0.4, 0.2], "moment_of_the_cell_muB": 1.0, "work_function_eV": 4.26, "binding_within_the_cluster_lifted_off_and_frozen_eV": 4.19, "binding_of_that_frozen_cluster_to_the_slab_eV": 2.23, "distance_to_its_periodic_image_ang": 8.0, "atoms_from_its_middle_ang": ["Pd 0.44 1.28 0.53", "Pd -1.32 -0.50 0.36", "Pd 0.88 -0.79 -0.89"], "nearest_slab_atoms_ang": ["H -0.41 -2.30 -1.58", "H -0.10 1.20 -1.54", "H -2.31 -0.46 -1.54", "H 2.94 -0.41 -1.53", "N -0.05 -2.09 -2.53", "N 2.61 -0.53 -2.50", "Ti 0.83 -0.52 -3.49", "N -0.06 1.04 -2.59", "H 2.44 2.37 -1.56", "N -2.59 -0.53 -2.56", "H 2.53 -3.48 -1.55", "H -0.01 3.84 -1.55"]}}, "lone_adatom": {"binding_against_the_free_atom_eV": {"r²SCAN+rVV10": 1.5, "RPBE": 0.53, "PBEsol": 1.58}, "in_r²SCAN+rVV10": {"each_atom's_nearest_in_the_slab_ang": ["H 2.18, H 2.21, H 2.24, N 2.34, N 2.41, N 2.49, Ti 2.62"], "heights_over_the_clean_slab's_highest_atom_but_H_ang": [1.66], "largest_move_of_a_slab_atom_but_H_ang": 0.11, "bader_charge_e": 0.07, "atoms'_Hirshfeld_moments_muB": [0.0], "moment_of_the_cell_muB": 0.0, "work_function_eV": 2.77}}, "free_atom's_unpaired_electrons": {"r²SCAN+rVV10": 0.0, "RPBE": 0.0, "PBEsol": 0.0}, "bulk_metal_cohesive_energy_eV": {"r²SCAN+rVV10": 4.44, "RPBE": 3.09, "PBEsol": 4.44}, "clean_slab_in_r²SCAN+rVV10": {"work_function_eV": 2.51}, "other_runs": "Those of the lone adatom, the clean slab and the other references are in this pair's record of two atoms, and each smaller cluster's in its own.", "notes_on_the_results": {"doubts": ["The flat cluster rests on top of the surface's caps, 1.3 Å higher than the foot of the heaped one, which reaches between them, so heaped less flat isn't a preference of shape. Starts at the lone adatom's depth left no lower intact flat one, though a flat one between them may have been missed.", "The lone adatom is only metastable. A separate search found one that stretches or opens a bond of the surface, and is more strongly bound by 0.23 eV in r²SCAN+rVV10 (13% of its binding) and 0.27 eV in RPBE (34% of its binding)."]}, "run_times": ["relaxations with a learned potential, and not DFT, 4 runs (123 atoms): 1 to 11 s each on one shared H100.", "search for a cluster's structures on the learned potential PET-MAD-S v1.6.0 (123 atoms): 515 s on 8 vCPUs (AMD EPYC).", "search for a cluster's structures on the learned potential PET-OMat-S v1.0.0 (123 atoms): 538 s on 8 vCPUs (AMD EPYC).", "r²SCAN+rVV10 points of a first look at a cluster, in the DFT code, 8 runs (123 atoms): 145 to 207 s each on 8 vCPUs (AMD EPYC 9755, Intel Xeon).", "r²SCAN+rVV10 points of a first look at a cluster (first steps chosen on PET-MAD-S v1.6.0, corrected to them), in the DFT code, 11 runs (123 atoms): 101 to 304 s each on 8 vCPUs (AMD EPYC, AMD EPYC 9755, Intel Xeon).", "r²SCAN+rVV10 points of a first look at a cluster (first steps chosen on PET-OMat-S v1.0.0, corrected to them), in the DFT code, 6 runs (123 atoms): 102 to 313 s each on 8 vCPUs (AMD EPYC, AMD EPYC 9755, Intel Xeon).", "r²SCAN+rVV10 points that relax a cluster, in the DFT code (123 atoms): 146 s on 8 vCPUs (Intel Xeon).", "r²SCAN+rVV10 points that relax a cluster (first steps chosen on PET-OMat-S v1.0.0, corrected to them), in the DFT code, 2 runs (123 atoms): 140 to 236 s each on 8 vCPUs (AMD EPYC, Intel Xeon).", "r²SCAN+rVV10 points that relax a cluster, with the search for lower states, in the DFT code, 2 runs (123 atoms): 2,160 to 3,422 s each on 32 vCPUs (AMD EPYC 9755).", "r²SCAN+rVV10 points that relax a cluster, with the search for lower states (first steps chosen on PET-MAD-S v1.6.0, corrected to them), in the DFT code, 2 runs (123 atoms): 2,653 to 3,005 s each on 32 vCPUs (AMD EPYC 9755, Intel Xeon).", "search for a cluster's structures at the lone adatom's depth, on the learned potential PET-MAD-S v1.6.0 (123 atoms): 161 s on 16 vCPUs (AMD EPYC).", "search for a cluster's structures at the lone adatom's depth, on the learned potential PET-OMat-S v1.0.0 (123 atoms): 79 s on 16 vCPUs (Intel Xeon).", "RPBE points that relax a cluster, with the search for lower states, in the DFT code (123 atoms): 769 s on 32 vCPUs (AMD EPYC 9755).", "PBEsol points that relax a cluster, with the search for lower states, in the DFT code (123 atoms): 610 s on 32 vCPUs (AMD EPYC 9755).", "r²SCAN+rVV10 single points of a cluster lifted off its slab, with the search for lower states, in the DFT code, 2 runs (3 atoms): 584 to 1,016 s each on 8 vCPUs (AMD EPYC 9755).", "RPBE points that relax a cluster, with the search for lower states (first steps chosen on PET-MAD-S v1.6.0, corrected to them), in the DFT code (123 atoms): 1,110 s on 32 vCPUs (Intel Xeon).", "PBEsol points that relax a cluster, with the search for lower states (first steps chosen on PET-MAD-S v1.6.0, corrected to them), in the DFT code (123 atoms): 841 s on 32 vCPUs (AMD EPYC 9755)."]}